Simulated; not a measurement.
{"property": "segregation of a dopant, solute or vacancy to a planar fault", "host": "W", "host_structure": "bcc", "fault": "coherent twin boundary on (1 1 2)", "guest": "Mg on a site of W", "series": ["Guests on sites of W at the coherent twin boundary on (1 1 2) in bcc W"], "definition": "A segregation energy is that of the cell with the guest at a site, less that with it at the reference, 9.1 Å from the fault's middle. A negative one means that the fault binds the guest. The crystal is mirrored across the boundary.", "method": "r²SCAN, with plane waves and PAW, in a fixed periodic cell of 168 sites, in which the faults lie 18 Å apart and the guest 9.0 Å from its images. The learned potential PET-MAD, which knows no charge, relaxed 15 starts, with the guest or its neighbours pushed off each site. r²SCAN relaxed every atom, from each ideal site, keeping each start's symmetry, with each grain's centre held sideways, and also the joint centre of the two twin planes. The plane waves faded out smoothly about a cutoff of 330 eV, with Gaussian smearing of 0.2 eV, and energies are taken to zero width. It was relaxed on 4×4×1 k-points, and its energy is on 7×7×2. The DFT code's search for lower electronic states ran on each final structure, on the coarser mesh, and included magnetic ones. PBEsol and RPBE repeated the main sites as single points on r²SCAN's structures, at 330 and 330 eV. The structures were scaled by 0.995 for PBEsol and 1.009 for RPBE, which brings the pure host to that functional's own volume. There is no spin–orbit coupling, and no vibration or temperature. Neighbours are listed out to 3.35 Å, or to 1.22 times the nearest one's distance if that is more.", "known_errors": "These segregation energies haven't been checked against measurements. Wider or longer cells, or denser k-meshes, moved the energies of ten substitutional solutes in nonmagnetic elemental metals by 0.005 eV (5%) on average, and at most by 0.02. Larger cells weren't tried in compounds. A search with three times the starts and no symmetry changed one of 13 cases drawn at random, none of them an interstitial, by over 0.01 eV. That was Ni in TiN, by 0.06, which can leave its site in several directions. A metal's expansion is an estimate, corrected by the finer mesh's stress and a guessed stiffness, and can differ by 0.05 Å from its relaxed structure's.", "doubts": ["Some of these results are doubtful; see the notes after them."], "segregation_energy_on_the_site_nearest_the_fault's_middle_eV": {"r2SCAN": 0.054, "PBEsol": 0.092, "RPBE": 0.075}, "agreement": "The methods agree on the sign. They span 0.038, or 52% of their mean size.", "lowest_site_near_the_fault": {"height_ang": -1.37, "segregation_energy_eV": {"r2SCAN": -0.166, "PBEsol": -0.093, "RPBE": -0.116}}, "sites": [{"height_ang": 0.0, "segregation_energy_eV": {"r2SCAN": 0.054, "PBEsol": 0.092, "RPBE": 0.075}, "r2SCAN": {"without_the_guest": {"neighbours_ang": "2 W at 2.744, 6 W at 2.787, 4 W at 3.190, 2 W at 3.215", "bader_charge_e": 0.02}, "neighbours_ang": "1 W at 2.783, 2 W at 2.797, 4 W at 2.824, 1 W at 2.836, 4 W at 3.143, 2 W at 3.223", "move_off_the_site_ang": 0.04, "bader_charge_e": 1.59, "segregation_on_the_coarser_mesh_eV": 0.037}}, {"height_ang": -1.37, "segregation_energy_eV": {"r2SCAN": -0.166, "PBEsol": -0.093, "RPBE": -0.116}, "r2SCAN": {"without_the_guest": {"neighbours_ang": "1 W at 2.721, 2 W at 2.729, 3 W at 2.743, 2 W at 2.788, 1 W at 3.154, 2 W at 3.161, 2 W at 3.190", "bader_charge_e": -0.02}, "neighbours_ang": "1 W at 2.728, 2 W at 2.755, 1 W at 2.767, 1 W at 2.780, 1 W at 2.825, 2 W at 2.849, 1 W at 3.090, 2 W at 3.143, 2 W at 3.148", "move_off_the_site_ang": 0.05, "bader_charge_e": 1.58, "segregation_on_the_coarser_mesh_eV": -0.19}}, {"height_ang": -2.63, "segregation_energy_eV": {"r2SCAN": 0.12}, "r2SCAN": {"without_the_guest": {"neighbours_ang": "2 W at 2.729, 3 W at 2.743, 2 W at 2.752, 1 W at 2.785, 4 W at 3.163, 1 W at 3.172, 1 W at 3.215", "bader_charge_e": 0.0}, "neighbours_ang": "2 W at 2.777, 2 W at 2.785, 1 W at 2.791, 2 W at 2.796, 1 W at 2.811, 2 W at 3.120, 2 W at 3.134, 1 W at 3.153, 1 W at 3.196", "move_off_the_site_ang": 0.01, "bader_charge_e": 1.59, "segregation_on_the_coarser_mesh_eV": 0.096}}, {"height_ang": -7.81, "segregation_energy_eV": {"r2SCAN": 0.026}, "r2SCAN": {"without_the_guest": {"neighbours_ang": "7 W at 2.745, 1 W at 2.749, 6 W at 3.170", "bader_charge_e": 0.0}, "neighbours_ang": "8 W at 2.786, 6 W at 3.139", "move_off_the_site_ang": 0.0, "bader_charge_e": 1.59, "segregation_on_the_coarser_mesh_eV": 0.027}}, {"height_ang": -9.11, "role": "the reference", "stands_at_eV": 0.0, "r2SCAN": {"without_the_guest": {"neighbours_ang": "8 W at 2.745, 6 W at 3.169", "bader_charge_e": 0.0}, "neighbours_ang": "8 W at 2.786, 6 W at 3.139", "move_off_the_site_ang": 0.0, "bader_charge_e": 1.59}}], "relaxation_volume_at_the_reference_from_the_cell's_pressure_r2SCAN_ang3": 0.4, "clean_fault_r2SCAN": {"energy_mJ_per_m2": 827, "expansion_along_the_normal_ang": 0.09, "volume_for_each_site_ang3": 16.0}, "perfect_crystal_r2SCAN": {"space_group": "Im-3m (229)", "unstrained_cell_to_which_the_indices_refer": {"a_ang": 3.169, "b_ang": 3.169, "c_ang": 3.169, "alpha": 90.0, "beta": 90.0, "gamma": 90.0}, "bulk_modulus_at_fixed_shape_and_sites_GPa": 319}, "structures_r2SCAN": {"about": "The atoms are those nearest the guest, in Å from it, with z along the fault's normal.", "cell_ang": [[0.0, -8.963, 0.0], [8.233, 4.482, 0.0], [0.0, 0.0, 36.425]], "at_a_height_of_0.0_ang": ["Mg 0.000 0.000 0.000", "W -2.783 0.000 0.000", "W -0.859 0.000 -2.662", "W -0.859 0.000 2.662", "W 0.985 -2.262 -1.375", "W 0.985 -2.262 1.375", "W 0.985 2.262 -1.375", "W 0.985 2.262 1.375", "W 2.836 0.000 0.000", "W -1.761 2.223 -1.357", "W -1.761 2.223 1.357", "W -1.761 -2.223 -1.357", "W -1.761 -2.223 1.357", "W 1.868 0.000 -2.626", "W 1.868 0.000 2.626", "W -3.613 0.000 -2.639", "W -3.613 0.000 2.639", "W 0.037 4.482 0.000", "W 0.065 -2.246 -3.943", "W 0.065 -2.246 3.943", "W 0.065 2.246 -3.943", "W 0.065 2.246 3.943", "W 3.721 -2.235 -1.374", "W 3.721 -2.235 1.374", "W 3.721 2.235 -1.374", "W 3.721 2.235 1.374"], "at_the_reference": ["Mg 0.000 0.000 0.000", "W -0.927 0.000 -2.625", "W 2.784 0.000 -0.002", "W 0.927 0.000 2.625", "W -2.784 0.000 0.002", "W -0.929 2.278 1.311", "W 0.929 2.278 -1.311", "W -0.929 -2.278 1.311", "W 0.929 -2.278 -1.311", "W -1.807 0.000 2.565", "W 1.807 0.000 -2.565", "W -1.815 2.217 -1.282", "W 1.815 2.217 1.282", "W -1.815 -2.217 -1.282", "W 1.815 -2.217 1.282", "W -3.656 -2.240 1.301", "W 3.656 2.240 -1.301", "W -3.656 2.240 1.301", "W 3.656 -2.240 -1.301", "W 0.000 -4.482 0.000", "W 0.005 2.246 3.890", "W -0.005 2.246 -3.890", "W 0.005 -2.246 3.890", "W -0.005 -2.246 -3.890", "W 3.670 0.000 2.591", "W -3.670 0.000 -2.591"]}, "notes_on_the_results": {"doubts": ["The two farthest sites differ by 0.026 eV, or 16% of the largest energy near the fault, so the reference is that uncertain."]}, "run_times": ["r²SCAN relaxation of the perfect crystal, in the DFT code (1 atoms): 11 s on 8 vCPUs (AMD EPYC).", "a search of a boundary's structures on the learned potential PET-MAD (28 atoms): 39 s on 16 vCPUs (Intel Xeon).", "r²SCAN relaxation of a fault, with single points of it and of the perfect crystal, in the DFT code (28 atoms): 978 s on 16 vCPUs (AMD EPYC).", "a search of a guest's sites and forms on the learned potential PET-MAD (168 atoms): 59 s on 16 vCPUs (AMD EPYC).", "r²SCAN runs of the wide cell without a guest, in the DFT code, 2 runs (168 atoms): 203 to 742 s each on 16 vCPUs (AMD EPYC, AMD EPYC 9755).", "r²SCAN relaxation and single point of a guest at one site, in the DFT code, 5 runs (168 atoms): 1,068 to 2,718 s each on 32 vCPUs (AMD EPYC, AMD EPYC 9755, Intel Xeon).", "PBEsol search for the perfect crystal's volume, in the DFT code (1 atoms): 5 s on 8 vCPUs (AMD EPYC).", "PBEsol single points on r²SCAN's structures, in the DFT code, 3 runs (168 atoms): 989 to 1,976 s each on 16 vCPUs (AMD EPYC, Intel Xeon, Intel Xeon 6975P-C).", "RPBE search for the perfect crystal's volume, in the DFT code (1 atoms): 5 s on 8 vCPUs (AMD EPYC).", "RPBE single points on r²SCAN's structures, in the DFT code, 3 runs (168 atoms): 1,118 to 4,751 s each on 16 vCPUs (AMD EPYC, Intel Xeon)."]}